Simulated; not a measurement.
{"formula": "Ra2CdGe2O7", "space_group": "P-42_1m", "property": "Bader charges", "method": {"name": "r²SCAN, with Bader's analysis of the density", "program": "our DFT code", "known_error": "In our tests on over 100 crystals, our DFT code's and VASP's mean charges of an element differed by 0.01 e in the median, and by about 0.3 e at most, in perchlorates, where our DFT code's match a calculation with all the electrons."}, "notes": ["Sites are numbered by element in the order of the structure's list, and are given only where an element's atoms differ by 0.05 e or more.", "A Bader charge is not an oxidation state: in a salt it's usually smaller, and in an alloy it also counts how the atoms share the space.", "Our own script averages the atoms' charges, and gives any maximum of the density on a bond between two like atoms of a non-metal or metalloid to those atoms.", "The values leave out spin–orbit coupling.", "The remaining notes are on the crystal's structure and ground state.", "Nearly all the compounds of Ra from which the hull is built are copies of like elements' compounds, so a missing competing phase is likelier than usual.", "The gap in r²SCAN is typically 20 to 30% too narrow, by our tests."], "values": {"mean_charges_e": {"Ra": 1.69, "Cd": 1.28, "Ge": 2.4, "O": -1.35}, "charges_of_unlike_sites_e": {"O1": -1.39, "O2": -1.36, "O3": -1.33}, "mean_basin_volumes_Å3": {"Ra": 29.2, "Cd": 18.4, "Ge": 8.6, "O": 17.3}}, "structure": {"cell": {"a": 8.768, "c": 5.652}, "sites": [["Ra", "4e", 0.1651, 0.6651, 0.4922], ["Cd", "2a", 0, 0, 0], ["Ge", "4e", 0.3635, 0.8635, 0.0469], ["O", "2c", 0, 0.5, 0.8457], ["O", "4e", 0.3602, 0.8602, 0.7419], ["O", "8f", 0.0765, 0.1984, 0.8017]], "relaxed_in": "r²SCAN", "starting_structure": "a guess, made by putting other elements into another crystal's structure, with its cell estimated from like compounds, by learned potentials and a fit to DFT's volumes"}, "ground_state": {"method": "r²SCAN", "program": "our DFT code", "energy_above_hull_meV_per_atom": 0, "magnetic_order": "none"}, "run_times": {"this_property": ["Our DFT code, r²SCAN single point with Bader charges (24 atoms, 90 k-points): 2.1 min on 4 vCPUs (Intel Xeon)."]}}